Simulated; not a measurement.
{"title": "Diffusion of F through Ti₂AlN, as an interstitial", "series": ["F in conducting nitrides, between the sites", "Light impurities in Ti₂AlN, between the sites"], "method": "Plane-wave PAW DFT in VASP 6.6.1, in a neutral periodic cell of the ideal crystal, of fixed size, with no spin–orbit coupling. The supercells have no spin, though PBEsol tested the guest's main structures for a moment. The learned potentials PET-OMat-S 1.0 and PET-MAD-S 1.6 proposed structures and shaped the optimiser's steps, and give none of the values. r²SCAN relaxed them with quicker settings: a coarse 2×2×2 k-mesh, a smearing of 0.2 eV, a cutoff of 400 eV, and softer PAW datasets, some with fewer semicore shells. Those also gave the guest's force constants, by central differences with the host held still. Its final energies are single points at 500 eV, with the recommended or harder datasets, on a 5×5×4 mesh in the coarse mesh's density (Harris's energy), extrapolated from a smearing of 0.1 eV to none. For those each structure was given any symmetry that it had within 0.1 Å, and stretched to those datasets' lattice, which was relaxed at 800 eV. r²SCAN+rVV10, PBEsol and RPBE gave single points at those structures on the coarse mesh, stretched to each one's own lattice (for r²SCAN+rVV10 only to first order, by the pressure), and take r²SCAN's correction for the mesh and its force constants. Each relaxed its own gases and elements.", "search": "Between them the potentials found 30 forms and tried 119 paths. r²SCAN's runs on those that could matter numbered 28 for single points, 1 for relaxations and 6 for searches for saddles. Each new saddle that converged was followed down to its ends. Twenty random cases were searched again, harder and from another seed but with the same potentials. They gave no path that was over 0.02 eV (1%) lower. The guest may push out a host atom that stays near, but the crystal has no other defect. In a real film, grain boundaries are often much faster than the lattice.", "definitions": "A migration barrier is the highest saddle of the lowest path found on which the guest can travel without end in those directions, over its lowest form. Directions are on the conventional cell's three axes. The diffusivity is a lone interstitial's, from harmonic transition-state theory for each hop found, summed over the crystal's network of them. It counts only the guest's own vibrations, and leaves out the host's, tunnelling, recrossing, expansion, melting and changes of phase. The theory fails where a barrier is under a few kT, and an error of 0.1 eV is 0.75 decades at 400 °C. The activation energy and D₀ are those of the tangent to ln D against 1/kT. The permeability is the interstitials' steady flux times a film's thickness, with 1 bar of each named gas on one side and no guest on the other. It assumes a dilute solution, surfaces in equilibrium with the gases, and that no compound of the guest forms, so under a reactive gas it's only a coefficient, to be scaled down to the guest's real activity. A relaxation volume is the defect's swelling of the crystal at a fixed shape: the rise in the cell's pressure times its volume, over the bulk modulus for an even scaling of the perfect crystal. A free crystal's can differ much where the crystal is anisotropic or its atoms shift under pressure, and a small one even in sign. The strain energy is roughly what the even swelling would release, and hasn't been taken off.", "known_errors": "We found no sound measurement for this sort of guest and host, so these values are unchecked. In tests, a still finer mesh moved barriers by up to 0.04 eV (3%) in eight cases, harder datasets at 600 eV by up to 0.01 eV (1%) in six, and a self-consistent density by as much in five. The fine mesh's own correction can be 0.2 eV (about 10%), so the path that the coarse one chose may not be quite the lowest. The cell's size wasn't tested. Relaxation volumes come from the coarse mesh, and were up to 12% off for five interstitials, and probably about 20% for copper's vacancy, though one doubtful test gave 50%. A hop that seemed to lie well under the highest had only one single point, which can miss its top.", "host": {"name": "Ti₂AlN", "structure": "layered MAX phase", "space_group": "P6_3/mmc (194)", "r²SCAN lattice constants, Å": [2.98, 2.98, 13.623], "r²SCAN bulk modulus, under a uniform stretch with no relaxation, GPa": 186, "supercell": "128 sites, about 12 Å or more from their images", "formation energy, eV per atom": {"r²SCAN": -1.29, "r²SCAN+rVV10": -1.32, "PBEsol": -1.29, "RPBE": -1.06}, "r²SCAN mean Bader charges, e": {"Ti": 1.35, "Al": -0.84, "N": -1.85}}, "traps": "In r²SCAN, the Al vacancy binds this guest by 2.05 eV. In r²SCAN, the N vacancy binds this guest by 1.13 eV. In r²SCAN, the Ti vacancy binds this guest by 1.00 eV. Such traps lower the effective diffusivity, but not the steady permeation by interstitials.", "values": {"migration barrier within the (0 0 1) plane, eV": {"static": {"r²SCAN": 1.19, "r²SCAN+rVV10": 1.21, "PBEsol": 1.12, "RPBE": 1.05}, "with zero-point energies": {"r²SCAN": 1.18, "r²SCAN+rVV10": 1.19, "PBEsol": 1.11, "RPBE": 1.04}}, "migration barrier in all three dimensions, eV": {"static": {"r²SCAN": 5.28, "r²SCAN+rVV10": 5.37, "PBEsol": 5.32, "RPBE": 4.91}, "with zero-point energies": {"r²SCAN": 5.29, "r²SCAN+rVV10": 5.39, "PBEsol": 5.34, "RPBE": 4.93}}, "agreement": "r²SCAN, r²SCAN+rVV10, PBEsol and RPBE put the lowest static barrier from 1.05 to 1.21 eV, a spread of 13% of r²SCAN's value.", "diffusivity in the fastest direction": {"direction, in r²SCAN at 400 °C": "within the (0 0 1) plane", "log₁₀ D, with D in m²/s": {"100 °C": {"r²SCAN": -22.4, "r²SCAN+rVV10": -22.5, "PBEsol": -21.3, "RPBE": -20.5}, "400 °C": {"r²SCAN": -15.1, "r²SCAN+rVV10": -15.2, "PBEsol": -14.6, "RPBE": -14.1}, "800 °C": {"r²SCAN": -11.8, "r²SCAN+rVV10": -11.8, "PBEsol": -11.4, "RPBE": -11.1}}, "activation energy at 400 °C, eV": {"r²SCAN": 1.21, "r²SCAN+rVV10": 1.22, "PBEsol": 1.13, "RPBE": 1.06}, "log₁₀ D₀ at 400 °C, with D₀ in m²/s": {"r²SCAN": -6.1, "r²SCAN+rVV10": -6.1, "PBEsol": -6.1, "RPBE": -6.1}}, "diffusivity in the slowest direction": {"direction, in r²SCAN at 400 °C": "along [0 0 1]", "log₁₀ D, with D in m²/s": {"100 °C": {"r²SCAN": -76.3, "r²SCAN+rVV10": -77.6, "PBEsol": -77.1, "RPBE": -71.5}, "400 °C": {"r²SCAN": -44.5, "r²SCAN+rVV10": -45.2, "PBEsol": -45.0, "RPBE": -41.8}, "800 °C": {"r²SCAN": -29.7, "r²SCAN+rVV10": -30.2, "PBEsol": -30.1, "RPBE": -28.0}}, "activation energy at 400 °C, eV": {"r²SCAN": 5.29, "r²SCAN+rVV10": 5.39, "PBEsol": 5.34, "RPBE": 4.93}, "log₁₀ D₀ at 400 °C, with D₀ in m²/s": {"r²SCAN": -4.8, "r²SCAN+rVV10": -4.8, "PBEsol": -5.0, "RPBE": -4.9}}, "log₁₀ of the permeability in the fastest direction, in atoms m⁻¹ s⁻¹": {"under F₂": {"100 °C": {"r²SCAN": 37.8, "r²SCAN+rVV10": 38.9, "PBEsol": 35.4, "RPBE": 31.0}, "400 °C": {"r²SCAN": 29.1, "r²SCAN+rVV10": 29.7, "PBEsol": 27.7, "RPBE": 25.3}, "800 °C": {"r²SCAN": 25.1, "r²SCAN+rVV10": 25.5, "PBEsol": 24.3, "RPBE": 22.7}}, "under HF and H₂": {"100 °C": {"r²SCAN": 0.4, "r²SCAN+rVV10": 1.5, "PBEsol": -1.7, "RPBE": -4.7}, "400 °C": {"r²SCAN": 8.2, "r²SCAN+rVV10": 8.8, "PBEsol": 7.0, "RPBE": 5.3}, "800 °C": {"r²SCAN": 11.9, "r²SCAN+rVV10": 12.3, "PBEsol": 11.2, "RPBE": 10.1}}}}, "the lowest form, in r²SCAN": {"form": "The guest lies 1.72 Å from the nearest site, which is one of Al.", "guest's nearest atoms' distances, Å": {"Al": [2.05, 2.05, 2.05], "Ti": [2.23, 2.23]}, "guest's Bader charge, e": -1.06, "guest's Bader volume, Å³": 10.4, "quanta of the guest's vibrations, meV": [28, 28, 37], "relaxation volume, Å³": 4.1, "strain energy of the fixed cell, eV": 0.01, "atoms around the guest (x y z from it, Å)": "Al 0.00 2.05 0.00; Al -1.78 -1.03 0.00; Al 1.78 -1.03 0.00; Ti 0.00 0.00 2.23; Ti 0.00 0.00 -2.23; Al -2.96 1.71 0.00; Al 0.00 -3.42 0.00; Al 2.96 1.71 0.00"}, "the highest saddle for travel within the (0 0 1) plane, in r²SCAN": {"on a hop in which": "the guest moves 1.97 Å", "form": "The guest lies 1.68 Å from the nearest site, which is one of Al.", "guest's nearest atoms' distances, Å": {"Al": [1.95, 1.95, 2.52], "Ti": [2.07]}, "guest's Bader charge, e": -1.05, "guest's Bader volume, Å³": 10.2, "quanta of the guest's vibrations across the path, meV": [25, 44], "relaxation volume, Å³": 6.5, "strain energy of the fixed cell, eV": 0.01, "atoms around the guest (x y z from it, Å)": "Al -1.79 -0.34 0.72; Al 1.79 -0.34 0.72; Ti 0.00 -1.28 -1.62; Al 0.00 2.42 0.73; Ti -1.52 1.37 -1.56; Ti 1.52 1.37 -1.56; N 0.00 0.50 -2.70; Al 0.00 -3.07 0.69; Ti 0.00 -1.23 2.95"}, "the highest saddle for travel in all three dimensions, in r²SCAN": {"on a hop in which": "an atom of N moves 1.87 Å", "form": "The guest lies 1.33 Å from the nearest site, which is one of Al. Site with no atom of its own within 0.7 Å: N (2.6 Å from the guest). An atom of N (2.7 Å from the guest) lies off the sites, or shares one.", "guest's nearest atoms' distances, Å": {"Al": [1.76], "Ti": [2.01, 2.11, 2.18]}, "guest's Bader charge, e": -0.96, "guest's Bader volume, Å³": 9.8, "quanta of the guest's vibrations, meV": [33, 44, 70], "relaxation volume, Å³": 13.9, "strain energy of the fixed cell, eV": 0.07, "atoms around the guest (x y z from it, Å)": "Al -0.04 0.65 -1.63; Ti -0.11 -1.61 1.21; Ti 1.49 1.17 0.92; Ti -1.60 1.10 1.00; N 0.49 -2.64 -0.24; N -1.60 -0.63 2.19; N -0.07 1.91 2.11; Al -1.46 -2.44 -1.27; Al 2.96 0.21 -1.36; Al -3.03 0.20 -1.31; Ti -0.10 0.24 3.37; Al 1.75 -2.54 -1.54; Ti 2.97 -1.55 0.90; Al 1.51 2.86 -1.32"}, "path": {"about": "These hops can be repeated without end, with any steps between forms that differ by under 0.35 Å, which are taken to have no barrier and aren't listed. Energies here are r²SCAN's with the quicker settings, which can be 0.1 eV or more off, over form A, which is the lowest. A form with no energy wasn't fully relaxed in DFT, and its shape may be a learned potential's.", "forms": {"A": {"energy, eV": 0.0, "form": "The guest lies 1.72 Å from the nearest site, which is one of Al.", "guest's nearest atoms' distances, Å": {"Al": [2.05, 2.05, 2.05], "Ti": [2.23, 2.23]}}, "B": {"energy, eV": null, "form": "The guest lies 1.97 Å from the nearest site, which is one of Al.", "guest's nearest atoms' distances, Å": {"Ti": [2.17, 2.17, 2.17], "Al": [2.21, 2.22, 2.22], "N": [2.51]}}}, "hops": [{"from": "A", "to": "B", "in which": "the guest moves 1.97 Å", "top, eV": 1.2}, {"from": "B", "to": "A", "in which": "the guest moves 1.97 Å", "top, eV": 1.2}]}, "notes_on_the_results": {"doubts": ["At a limiting saddle it's mostly the host's atoms that move, so its prefactor assumes a quantum of 20 meV for them."]}, "run_times": ["a perfect crystal, relaxed in r²SCAN in VASP, 4 runs (1 to 8 atoms): 50 to 645 s each on 32 vCPUs (AMD EPYC).", "a perfect crystal, relaxed in PBEsol in VASP, 3 runs (1 to 8 atoms): 27 to 368 s each on 32 vCPUs (AMD EPYC, Intel Xeon).", "a perfect crystal, relaxed in RPBE in VASP, 3 runs (1 to 8 atoms): 27 to 439 s each on 32 vCPUs (AMD EPYC).", "a perfect crystal, relaxed in r²SCAN+rVV10 in VASP, 3 runs (1 to 8 atoms): 52 to 522 s each on 32 vCPUs (AMD EPYC).", "a reference gas, relaxed in r²SCAN in VASP, with its vibrations, 4 runs (2 atoms): 197 to 355 s each on 16 vCPUs (AMD EPYC, Intel Xeon).", "a reference gas, relaxed in PBEsol in VASP, with its vibrations, 4 runs (2 atoms): 131 to 195 s each on 16 vCPUs (AMD EPYC, Intel Xeon).", "a reference gas, relaxed in RPBE in VASP, with its vibrations, 4 runs (2 atoms): 90 to 185 s each on 16 vCPUs (AMD EPYC).", "a reference gas, relaxed in r²SCAN+rVV10 in VASP, with its vibrations, 4 runs (2 atoms): 550 to 1,448 s each on 16 vCPUs (AMD EPYC).", "single points in r²SCAN and r²SCAN+rVV10 in VASP, with Bader charges by critic2, and r²SCAN's levels on the fine mesh, 7 runs (128 to 129 atoms): 1,913 to 11,515 s each on 32 vCPUs (AMD EPYC, Intel Xeon).", "a PBEsol single point in VASP, on the coarse mesh, 7 runs (128 to 129 atoms): 779 to 1,134 s each on 16 vCPUs (AMD EPYC).", "a RPBE single point in VASP, on the coarse mesh, 7 runs (128 to 129 atoms): 1,009 to 2,186 s each on 16 vCPUs (AMD EPYC, Intel Xeon).", "a search for forms and paths with the learned potential PET-OMat-S 1.0, which only proposes structures (129 atoms): 1,446 s on 8 vCPUs (AMD EPYC).", "a search for forms and paths with the learned potential PET-MAD-S 1.6, which only proposes structures (129 atoms): 1,620 s on 8 vCPUs (AMD EPYC).", "the choice of the next runs, with any further paths from the learned potential PET-OMat-S 1.0, 7 runs: 2 to 5 s each on 4 vCPUs (AMD EPYC, Intel Xeon).", "a r²SCAN single point in VASP, to screen a proposed structure, 28 runs (129 atoms): 616 to 1,656 s each on 16 vCPUs (AMD EPYC, Intel Xeon).", "a r²SCAN relaxation in VASP, with the guest's force constants (129 atoms): 1,615 s on 32 vCPUs (AMD EPYC).", "a r²SCAN search for a saddle in VASP, with the guest's force constants and a descent to its ends, 6 runs (129 atoms): 4,833 to 10,347 s each on 32 vCPUs (AMD EPYC, Intel Xeon).", "PBEsol single points in VASP, with and without spin, 2 runs (129 atoms): 1,797 to 2,082 s each on 16 vCPUs (AMD EPYC, Intel Xeon)."]}